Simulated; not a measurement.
{"material": "Fm-3m ErSb(100) on P4₂/mnm PbO₂(110)", "family": "metals on semiconductors and insulators", "design": {"substrate": "PbO2", "film": "ErSb", "fit": 1}, "method": "Our DFT code. r²SCAN+rVV10 with PAW at 480 eV and a dipole correction, on two stoichiometric slabs that meet at one interface, in vacuum. A metal's slab is about 12 Å thick, and another's about 18 to 22 Å, or less in the densest crystals. The learned potential PET-MAD, with D3, thins the strained film, relaxes each slab's far face, and searches the placings of a few stored endings. It moves a magnetic metal, and some other magnets, only as a whole, and those thin as a usual metal does. For up to three pairs of endings, DFT then relaxes up to 6 Å on each side of the interface, with the rest of the film rigid, and the same atoms of each slab alone. The values are those of the pair with the highest work of separation less the cost of its two cuts, which is the potential's less what the bare slabs gain in DFT. Band edges are the unstrained bulk crystals' in HSE06, plus spin–orbit shifts from r²SCAN in VASP where an element is as heavy as Cu (in a magnet, only with Se, Br, Te or I). They are lined up by the atoms' potentials in each slab's middle, and followed to the interface along any field there. Where a metal's carriers enter r²SCAN's own bands, they are read just behind the relaxed atoms. The crystals were relaxed once beforehand in VASP's r²SCAN+rVV10, and PET-MAD ranked their faces.", "check_against_measurements": {"summary": "The barriers were compared with published measurements on 249 pairs, whatever face was measured and with a pair's two barriers related by its measured gap, and were 0.45 eV off for electrons and 0.53 for holes (root mean square), with the largest misses on wide gaps. Their differences between two substrates under one metal beat predicting none, though for electrons only narrowly without the gaps of over 5 eV, but those between two metals on one substrate didn't: they were 0.44 eV off against 0.38, though 70% of those measured at 0.2 eV or more had the right sign. The works were compared with those of 62 pairs, mostly from liquid drops on ceramics or glass and then raised by 28% (the median by which the solid metals' calculated surface energies exceed their liquids' measured surface tensions), and were 0.76 J/m² too high on average, most of all on nitrides, SiC and diamond, and their differences were worse than predicting none (1.04 against 0.54 J/m²). The dipole is unchecked. Where two metals' barriers were calculated to differ by 0.65 eV or more, the measured difference was typically a third of that, so a ranking of metals is the calculation's, and may not hold in real contacts. The 25 electron barriers that were calculated at 0.6 eV or less, with 1.5 eV or more for holes, were 0.5 eV too low on average. About a fifth of the library was added after this comparison: most of its magnets, ordered alloys and semimetals, every crystal of over 24 atoms, and those with Pr, Nd or a noble gas. Eleven electron barriers with those metals, seven of them Cr's, were then 0.77 eV off, or 0.43 without Cr on BN, which was 2.2 eV too low. Three more were stopped unfinished.", "properties": {"electron barrier": {"bar": "missed, with an error in a change of substrate of 0.63 eV, against a bar of 0.40 and 1.31 for predicting no change", "least_change_taken_as_resolved": "0.65 eV"}, "hole barrier": {"bar": "missed, with an error in a change of substrate of 0.80 eV, against a bar of 0.40 and 1.71 for predicting no change", "least_change_taken_as_resolved": "0.8 eV"}}, "failed": {"a barrier's change between two metals on one substrate": "an error of 0.44 eV, against a bar of 0.40 and 0.38 for predicting no change", "work of separation": "an error in a change of 1.04 J/m², against a bar of 0.45 and 0.54 for predicting no change"}}, "known_limit": "Against measurements of liquid metals on crystals with a gap, this method's works of separation did worse than predicting no change. They are those of ideal, clean faces, and can be many times the measured ones, above all on diamond, SiC and nitrides. Where our DFT code holds a lanthanide's 4f shell in the core, it uses pslibrary's PAW files with an added f projector. That projector was set by agreement with VASP, so a repeat in VASP isn't wholly independent.", "no_result": "PbO₂ has no gap in HSE06 with spin–orbit coupling.", "run_times": ["structure search with the learned potential PET-MAD and D3 (208 atoms): 549 s on 16 vCPUs (AMD EPYC).", "r²SCAN+rVV10 potentials and edges of a bulk crystal in our DFT code (6 atoms): 19 s on 16 vCPUs (Intel Xeon).", "HSE06 band edges of a bulk crystal in our DFT code (6 atoms): 9 s on 16 vCPUs (AMD EPYC)."]}